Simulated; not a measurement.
{"material": "amorphous Sr₄₄Si₃₇Al₁₉ oxide", "family": "silicate, aluminate and oxynitride glasses", "design": {"Al": 19, "Mg": 0, "Sr": 44, "La": 0, "Y": 0, "Sc": 0, "Ta": 0, "Ti": 0, "nitrogen": 0}, "nominal_atomic_percent": {"Sr": 17.85, "Si": 15.01, "Al": 7.71, "O": 59.43}, "method": "One small cell of this glass, which a learned potential quenched from the melt. r²SCAN in the DFT code relaxed the atoms without spin, in a cell whose volume the potential had set, and HSE06 was run on the result. A gap lies between a cell's highest filled and lowest empty levels at Γ, so tail and defect states count. The formation energy is from the elements' crystals and O₂ and N₂ molecules, with no correction. The quench is many orders of magnitude faster than any real melt's, and the glass has no hydrogen or pores, so a deposited film may be denser or lighter. This composition may crystallise or unmix when it is really melted.", "check_against_measurements": "None of these values has been checked against measurements.", "atoms_in_the_cell": {"Al": 6, "O": 47, "Si": 12, "Sr": 14}, "shows_crystalline_order": false, "formation_energy_ev_per_atom": -3.165, "r2scan_gap_ev": 4.317, "hse06_gap_ev": 5.336, "relaxation": {"converged": true, "steps": 13, "energy_change_ev": -0.143, "largest_force_left_ev_per_angstrom": 0.018}, "structure_from_the_learned_potential": {"cubic_cell_side_angstrom": 10.576, "positions_angstrom": {"Al": [[0.053, 8.826, 9.505], [6.635, 5.928, 2.23], [5.239, 5.414, 8.07], [2.911, 4.559, 6.524], [8.644, 0.543, 6.51], [7.055, 4.389, 10.22]], "O": [[3.502, 2.96, 6.18], [8.688, 0.512, 0.189], [3.297, 6.515, 0.65], [4.205, 0.878, 4.776], [9.816, 1.724, 6.109], [9.311, 7.904, 10.238], [9.697, 10.031, 8.623], [3.157, 8.027, 2.821], [3.081, 7.853, 6.749], [1.073, 4.731, 6.709], [10.1, 2.781, 0.99], [8.217, 1.824, 2.438], [8.605, 9.328, 6.1], [0.419, 3.402, 9.02], [4.487, 8.963, 0.509], [0.08, 5.952, 0.813], [1.344, 9.77, 6.298], [7.173, 8.956, 3.86], [2.66, 5.541, 5.012], [1.785, 1.89, 4.616], [4.308, 0.604, 9.531], [0.67, 7.258, 5.699], [7.083, 9.609, 9.316], [6.19, 4.648, 1.154], [8.2, 6.684, 1.754], [5.529, 5.455, 6.279], [5.499, 7.242, 2.102], [6.119, 4.047, 8.772], [7.974, 1.205, 8.074], [3.545, 4.988, 8.058], [1.163, 1.275, 10.254], [7.068, 3.39, 5.617], [2.973, 0.385, 1.304], [5.781, 6.855, 8.788], [5.533, 0.703, 1.38], [0.588, 0.34, 2.254], [3.936, 3.154, 3.406], [8.386, 5.52, 9.91], [1.993, 3.688, 0.585], [6.02, 8.711, 6.282], [1.203, 9.331, 0.107], [6.795, 5.603, 3.97], [7.066, 0.565, 5.579], [0.104, 5.211, 4.153], [7.725, 2.816, 10.467], [0.866, 7.887, 8.258], [8.192, 5.755, 6.211]], "Si": [[1.532, 8.26, 6.78], [4.365, 0.051, 0.478], [0.775, 2.859, 10.485], [7.092, 9.494, 5.377], [8.294, 0.072, 9.221], [8.635, 2.006, 0.915], [3.353, 2.267, 4.65], [9.196, 6.455, 0.434], [1.039, 5.681, 5.367], [6.915, 4.99, 5.515], [4.025, 7.667, 1.485], [1.376, 0.158, 0.881]], "Sr": [[6.214, 1.872, 3.676], [4.625, 7.282, 4.814], [4.684, 8.86, 8.398], [7.885, 7.568, 8.034], [5.637, 1.997, 7.386], [4.297, 3.044, 0.95], [8.987, 7.168, 4.307], [10.245, 2.378, 3.717], [2.237, 10.087, 3.927], [1.714, 5.714, 9.437], [1.319, 1.399, 7.242], [1.869, 5.471, 2.348], [7.139, 9.255, 1.364], [9.092, 3.714, 7.53]]}}, "structure_relaxed_by_dft": {"cubic_cell_side_angstrom": 10.576, "positions_angstrom": {"Al": [[0.03, 8.848, 9.525], [6.587, 5.91, 2.209], [5.3, 5.398, 8.091], [3.215, 4.724, 6.461], [8.685, 0.48, 6.553], [7.084, 4.417, 10.195]], "O": [[3.574, 3.037, 6.121], [8.675, 0.547, 0.196], [3.276, 6.534, 0.638], [4.203, 0.883, 4.853], [9.788, 1.722, 6.122], [9.295, 7.952, 10.333], [9.645, 10.027, 8.623], [3.154, 8.106, 2.802], [3.05, 7.76, 6.852], [1.325, 4.835, 6.736], [10.124, 2.797, 1.012], [8.215, 1.89, 2.434], [8.621, 9.264, 6.126], [0.329, 3.399, 9.01], [4.475, 8.962, 0.488], [0.084, 5.97, 0.827], [1.396, 9.792, 6.371], [7.184, 8.906, 3.888], [2.75, 5.618, 4.899], [1.805, 1.932, 4.603], [4.342, 0.603, 9.532], [0.707, 7.278, 5.668], [7.073, 9.581, 9.372], [6.152, 4.666, 1.084], [8.191, 6.635, 1.797], [5.293, 5.393, 6.231], [5.47, 7.242, 2.101], [6.31, 4.06, 8.645], [7.926, 1.175, 8.076], [3.64, 4.898, 8.153], [1.168, 1.301, 10.257], [6.892, 3.351, 5.6], [2.984, 0.408, 1.294], [5.849, 6.834, 8.79], [5.542, 0.671, 1.391], [0.597, 0.337, 2.25], [3.976, 3.09, 3.365], [8.406, 5.565, 9.922], [1.985, 3.716, 0.525], [6.01, 8.726, 6.301], [1.218, 9.358, 0.081], [6.688, 5.562, 3.954], [7.116, 0.524, 5.578], [0.163, 5.184, 4.219], [7.795, 2.869, 10.435], [0.767, 7.865, 8.255], [7.967, 5.716, 6.243]], "Si": [[1.517, 8.256, 6.821], [4.373, 0.047, 0.472], [0.755, 2.874, 10.466], [7.121, 9.457, 5.399], [8.258, 0.071, 9.249], [8.653, 2.041, 0.915], [3.382, 2.278, 4.644], [9.201, 6.472, 0.471], [1.159, 5.7, 5.375], [6.731, 4.941, 5.495], [4.0, 7.684, 1.477], [1.388, 0.178, 0.872]], "Sr": [[6.205, 1.773, 3.65], [4.62, 7.391, 4.764], [4.68, 8.813, 8.43], [7.945, 7.574, 8.076], [5.585, 1.908, 7.289], [4.258, 3.017, 0.938], [8.968, 7.043, 4.362], [10.252, 2.389, 3.706], [2.206, 10.119, 3.942], [1.72, 5.678, 9.355], [1.348, 1.576, 7.17], [1.865, 5.467, 2.319], [7.139, 9.221, 1.363], [8.864, 3.616, 7.635]]}}, "run_times": ["a learned potential's quench at 7 K/ps in LAMMPS, 4 melts to a run, 4 runs (397 to 402 atoms): 3,355 to 4,379 s each on 4 vCPUs (AMD EPYC).", "a learned potential's quench of 6 small cells in LAMMPS (79 atoms): 188 s on 4 vCPUs (AMD EPYC).", "r²SCAN relaxation, 6 runs (79 to 81 atoms): 35 to 93 s each on 16 vCPUs (AMD EPYC, Intel Xeon).", "r²SCAN single point, 6 runs (79 to 81 atoms): 9 to 18 s each on 16 vCPUs (AMD EPYC, Intel Xeon).", "HSE06 single point, 6 runs (79 to 81 atoms): 14 to 34 s each on 16 vCPUs (AMD EPYC, Intel Xeon)."]}